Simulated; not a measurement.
{"formula": "Zr5Bi3P", "space_group": "P6_3/mcm", "property": "orbital make-up of the electronic states", "method": {"name": "r²SCAN, with Löwdin's projections of the states", "program": "our DFT code", "known_error": "In our tests on 61 crystals, our DFT code and VASP agreed within 0.05 eV on a centre and 1 point on a share nine times in ten, but another choice of orbitals often changes a share by 10 to 60% of itself, and typically moves a centre by 0.1 eV, or by 0.3 for an early metal's d and 0.7 for a metal's p."}, "notes": ["Our DFT code projects the states on free atoms' orbitals, made orthogonal by Löwdin's method, and our own script averages over energy, so counts and shares are approximate.", "A shell's centre is the mean energy of the middle 80% of its filled states, over all its element's atoms, and its marks are the means around their 10% and 90% points. Its count includes its share of the bonds, so a formally empty shell has one too.", "Energies are from the Fermi level, and states are counted down to −17 eV. A shell may have gaps between its marks, so its centre is a mean and needn't be a level. Weight in a distant band can pull a mark far out, and the centre too.", "Densities of states are of both spins, and are converged to about 5%, except beside narrow peaks and in dips. Those at the Fermi level are averaged over about 0.1 eV, so beside a steep edge they take in its tail.", "The rest of the states lies in shells that aren't named, such as most elements' outer s, or in no orbital, as between the atoms. Most metals' empty p shells aren't projected on, so their neighbours' counts and shares take in part of that weight.", "These states are calculated without spin–orbit coupling, which would split Bi 6p."], "values": {"filled_shells": {"Zr 4d": {"electrons_per_atom": 3.3, "centre_eV": -2.36, "lower_mark_eV": -6.6, "upper_mark_eV": -0.4}, "Bi 6s": {"electrons_per_atom": 1.6, "centre_eV": -12.0, "lower_mark_eV": -12.7, "upper_mark_eV": -9.9}, "Bi 6p": {"electrons_per_atom": 3.5, "centre_eV": -3.81, "lower_mark_eV": -5.6, "upper_mark_eV": -2.2}, "P 3p": {"electrons_per_atom": 3.7, "centre_eV": -4.24, "lower_mark_eV": -5.9, "upper_mark_eV": -1.9}}, "states_at_the_fermi_level_per_eV_per_atom": 0.74, "mean_states_per_eV_per_atom_in_ranges_from_the_fermi_level": {"−1.5 to 0 eV": 0.58, "−0.3 to 0 eV": 0.64, "0 to 0.3 eV": 0.58, "0 to 1.5 eV": 0.78}, "shares_at_the_fermi_level_percent": {"Zr 4d": 80, "Bi 6p": 7, "P 3p": 3, "Bi 6s": 2, "the rest": 8}, "states_at_the_fermi_level_per_eV_per_atom_of_its_element": {"Zr 4d": 1.06, "Bi 6s": 0.039, "Bi 6p": 0.15, "P 3p": 0.2}}, "structure": {"cell": {"a": 8.648, "c": 6.189}, "sites": [["Zr", "4d", "1/3", "2/3", 0], ["Zr", "6g", 0.2424, 0, 0.25], ["Bi", "6g", 0.5992, 0, 0.25], ["P", "2b", 0, 0, 0]], "relaxed_in": "r²SCAN", "starting_structure": "a guess, made by putting other elements into another crystal's structure, and relaxing or resizing it with learned potentials"}, "ground_state": {"method": "r²SCAN", "program": "our DFT code", "energy_above_hull_meV_per_atom": 27, "magnetic_order": "none"}, "notes_on_the_results": {"notes": ["Within 1.5 eV of the Fermi level the density of states, per eV and atom and averaged over about 0.1 eV, is highest (1.24) at +1.25 eV. Within 1.5 eV of the Fermi level it is lowest (0.31) at −0.55 eV."]}, "run_times": {"this_property": ["Our DFT code, r²SCAN single point with density of states (18 atoms, 150 k-points, 891-point k-mesh for the density of states): 50 s on 16 vCPUs (Intel Xeon)."]}}